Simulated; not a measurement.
{"material": "amorphous As₁₇Si₁₃S₄₉Te₂₁", "family": "chalcogenide glasses", "design": {"Ge": 0, "As": 17, "Sb": 0, "Si": 13, "Ga": 0, "chalcogens": {"S": 70, "Te": 30}}, "nominal_atomic_percent": {"As": 17, "Si": 13, "S": 49.0, "Te": 21.0}, "method": "One small cell of this glass, which a learned potential quenched from the melt. r²SCAN-D3 in the DFT code relaxed the atoms without spin, in a cell whose volume the potential had set, and HSE06 was run on the result. A gap lies between a cell's highest filled and lowest empty levels at Γ. The gap without tail states leaves about four orbitals per hundred atoms out of each band. The formation energy is from the elements' crystals, with no correction. The quench is many orders of magnitude faster than any real melt's, and the glass has no hydrogen or pores, so a deposited film may be denser or lighter. This composition may crystallise or unmix when it is really melted. In tests r²SCAN-D3 lowered the potential's resting cells by 20 to 75 meV/atom, so the potential's structures are approximate.", "check_against_measurements": "None of these values has been checked against measurements.", "atoms_in_the_cell": {"As": 14, "S": 39, "Si": 10, "Te": 17}, "shows_crystalline_order": false, "formation_energy_ev_per_atom": -0.24, "r2scan_gap_ev": 0.194, "r2scan_gap_without_tail_states_ev": 1.708, "hse06_gap_ev": 0.297, "hse06_gap_without_tail_states_ev": 2.218, "relaxation": {"converged": true, "steps": 14, "energy_change_ev": -2.015, "largest_force_left_ev_per_angstrom": 0.049}, "structure_from_the_learned_potential": {"cubic_cell_side_angstrom": 13.47, "positions_angstrom": {"As": [[5.155, 11.436, 11.46], [2.298, 4.963, 13.244], [4.391, 4.612, 8.366], [8.757, 3.91, 9.511], [12.666, 3.158, 2.884], [12.26, 0.825, 3.82], [10.818, 10.031, 11.592], [6.441, 13.182, 12.765], [4.744, 4.255, 3.979], [10.013, 3.451, 5.07], [7.313, 10.46, 1.829], [12.655, 11.026, 7.933], [2.073, 7.313, 0.786], [0.442, 9.215, 9.171]], "S": [[4.953, 3.044, 2.052], [7.44, 0.58, 10.901], [0.923, 0.14, 3.675], [12.157, 8.871, 4.455], [7.969, 4.428, 4.869], [2.409, 5.438, 7.617], [6.11, 9.178, 0.337], [11.259, 1.81, 7.951], [0.631, 2.322, 10.122], [0.077, 7.823, 7.416], [1.13, 8.396, 12.503], [5.861, 10.42, 3.546], [11.147, 8.683, 13.425], [4.907, 6.186, 2.739], [7.576, 4.971, 0.77], [2.479, 4.131, 4.271], [4.489, 10.36, 13.364], [5.711, 5.798, 6.923], [4.621, 1.102, 12.832], [0.584, 2.571, 6.474], [0.142, 6.836, 1.908], [4.475, 5.221, 12.739], [1.918, 8.526, 4.436], [6.952, 4.568, 10.705], [13.374, 12.841, 9.098], [12.657, 11.244, 12.18], [7.459, 2.802, 7.986], [0.317, 10.378, 1.834], [9.824, 12.298, 9.048], [10.935, 0.808, 11.37], [9.374, 1.248, 5.128], [12.63, 4.908, 8.846], [10.492, 3.749, 2.857], [1.812, 5.451, 11.083], [0.717, 11.162, 6.272], [4.077, 2.691, 7.145], [9.101, 11.33, 12.384], [9.031, 5.65, 8.062], [12.184, 4.488, 12.305]], "Si": [[2.379, 3.725, 6.375], [0.038, 4.319, 10.727], [0.367, 9.122, 5.773], [7.513, 4.655, 6.942], [9.27, 12.96, 11.019], [13.085, 9.593, 13.442], [5.483, 4.901, 1.116], [13.067, 2.894, 8.346], [0.276, 8.606, 3.053], [11.433, 0.217, 9.367]], "Te": [[1.826, 0.681, 1.503], [4.251, 12.119, 2.788], [11.229, 12.832, 1.845], [6.392, 10.61, 7.715], [8.946, 8.503, 2.597], [7.598, 0.853, 3.541], [6.828, 8.499, 9.905], [7.979, 7.903, 5.08], [8.829, 10.084, 6.497], [3.266, 13.244, 11.364], [2.986, 9.824, 8.64], [13.263, 2.43, 0.402], [6.258, 13.177, 6.368], [3.764, 13.139, 5.304], [9.091, 0.946, 1.153], [4.171, 7.854, 10.188], [7.751, 6.323, 12.117]]}}, "structure_relaxed_by_dft": {"cubic_cell_side_angstrom": 13.47, "positions_angstrom": {"As": [[5.408, 11.359, 11.543], [2.356, 4.943, 13.277], [4.519, 4.833, 8.377], [8.864, 4.304, 9.654], [12.876, 2.48, 3.274], [12.183, 0.114, 3.958], [10.75, 10.054, 11.351], [6.099, 0.005, 12.734], [4.708, 3.724, 4.068], [10.185, 3.268, 5.207], [7.0, 10.459, 1.724], [12.667, 11.012, 8.135], [1.926, 7.238, 0.796], [0.562, 9.21, 9.215]], "S": [[4.422, 2.773, 1.978], [7.416, 0.664, 10.924], [0.87, 12.99, 3.505], [12.037, 8.71, 4.459], [8.202, 4.291, 4.877], [2.593, 5.761, 7.615], [5.8, 9.052, 0.369], [11.158, 2.093, 8.183], [0.506, 2.409, 10.324], [0.018, 7.986, 7.396], [1.04, 8.146, 12.397], [5.635, 10.443, 3.508], [11.021, 8.54, 13.022], [5.277, 5.708, 3.047], [7.404, 3.914, 0.73], [2.487, 4.105, 4.461], [4.327, 10.387, 13.305], [5.787, 5.646, 6.614], [4.245, 1.094, 12.17], [0.408, 2.977, 6.663], [0.037, 6.666, 1.974], [4.595, 5.446, 13.022], [1.828, 8.78, 4.311], [7.198, 5.386, 10.776], [13.33, 12.955, 9.069], [12.747, 11.045, 11.921], [7.487, 3.056, 8.279], [0.089, 10.143, 1.657], [9.788, 12.528, 9.032], [10.97, 0.816, 11.47], [9.534, 1.067, 4.939], [12.609, 5.146, 9.223], [11.007, 3.778, 3.162], [2.102, 5.32, 11.077], [0.472, 11.244, 6.273], [3.847, 2.778, 7.545], [9.137, 11.37, 12.34], [9.228, 5.752, 7.91], [12.551, 4.804, 12.736]], "Si": [[2.338, 3.911, 6.583], [0.115, 4.472, 11.022], [0.255, 9.217, 5.672], [7.677, 4.685, 6.916], [9.239, 13.08, 11.055], [13.0, 9.376, 13.218], [5.412, 4.525, 1.276], [12.984, 3.157, 8.602], [0.135, 8.49, 3.023], [11.415, 0.388, 9.433]], "Te": [[1.292, 13.413, 1.178], [4.485, 12.442, 2.71], [11.042, 12.454, 1.882], [6.369, 11.146, 7.402], [8.753, 8.631, 2.515], [7.68, 0.9, 3.391], [6.868, 8.695, 8.88], [7.824, 8.167, 5.013], [8.813, 10.295, 6.451], [3.401, 12.723, 10.599], [3.029, 10.066, 8.716], [13.291, 2.254, 0.689], [6.45, 0.438, 6.157], [3.947, 0.24, 5.127], [9.485, 1.048, 1.161], [4.453, 8.064, 10.049], [8.202, 5.783, 12.909]]}}, "run_times": ["a learned potential's quench at 0.5 K/ps in LAMMPS, 4 melts to a run, 4 runs (400 atoms): 6,224 to 6,265 s each on 4 vCPUs (AMD EPYC).", "a learned potential's quench of 6 small cells in LAMMPS (82 atoms): 247 s on 4 vCPUs (AMD EPYC).", "r²SCAN-D3 relaxation, 6 runs (80 to 82 atoms): 128 to 577 s each on 16 vCPUs (AMD EPYC, Intel Xeon).", "r²SCAN-D3 single point, 6 runs (80 to 82 atoms): 17 to 34 s each on 16 vCPUs (Intel Xeon).", "HSE06 single point, 6 runs (80 to 82 atoms): 209 to 306 s each on 16 vCPUs (Intel Xeon)."]}